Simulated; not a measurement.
{"material": "AlN with Be on 25% of the cation sites and Zr on 25% of the cation sites, stress-free", "wanted": "its permittivity, stiffness and piezoelectric constants", "series": ["AlN with 12 X on cation sites and 12 Zr on cation sites, in a cell of 48 formula units, stress-free: the element X changes", "AlN with 12 Be on cation sites and 12 X on cation sites, in a cell of 48 formula units, stress-free: the element X changes", "AlN with n Be on cation sites and n Zr on cation sites, in a cell of 48 formula units, stress-free: the number n changes"], "method": "Plane-wave PAW DFT, at 0 K, in a neutral periodic cell of 48 formula units, Al24Be12Zr12N48, with a smooth cutoff centred at 570 eV. Structures were searched with the learned potential PET-MAD, and relaxed on the forces of r²SCAN+rVV10. The cations are in one fixed quasi-random arrangement. The cell's a and c are relaxed, and it keeps its hexagonal shape.", "phases": {"wurtzite": {"not_found": "It had 1 of its 24 columns turn over. It ended with a mean buckling of 0.47 Å, 0 columns flat, and its atoms 0.20 Å rms sideways from their sites."}}, "run_times": ["one phase's search with PET-MAD, and its r²SCAN+rVV10 relaxations, 2 runs (96 atoms): 351 to 446 s each on 8 vCPUs (Intel Xeon)."]}